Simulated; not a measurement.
{"formula": "SrBAsO5", "space_group": "P3_121", "property": "effective masses", "method": {"name": "r²SCAN without spin–orbit coupling or phonons, as the bare bands' conductivity masses, averaged over each edge's carriers at 300 K", "program": "The DFT code and BoltzTraP2 26.3.1", "known_error": "In our tests against HSE06 with spin–orbit coupling, r²SCAN's mean masses were 8% off for the electrons of 12 semiconductors and 13% off for the holes of nine, which were mostly too light."}, "notes": ["A carrier's mass is the harmonic mean over directions.", "The distance to the next band is the least at one k-point, among the states within 0.1 eV of the edge.", "Values are capped at 50 mₑ. A heavier mass is only rough, and the interpolation's noise can make it far too light.", "The remaining notes are on the crystal's structure and ground state.", "The gap in r²SCAN is typically 20 to 30% too narrow, by our tests."], "structure": {"cell": {"a": 7.049, "c": 6.962}, "sites": [["Sr", "3a", 0.3934, 0, "1/3"], ["B", "3a", 0.8988, 0, "1/3"], ["As", "3b", 0.4105, 0, "5/6"], ["O", "3b", 0.9686, 0, "5/6"], ["O", "6c", 0.1452, 0.6, 0.3283], ["O", "6c", 0.1529, 0.337, 0.0235]], "relaxed_in": "r²SCAN", "starting_structure": "a guess, made by putting other elements into another crystal's structure, and relaxing or resizing it with learned potentials"}, "values": {"electron_mass_mₑ": 0.54, "electron_masses_by_direction_mₑ": {"in the ab plane": 0.52, "along c": 0.59}, "electron_density_of_states_mass_mₑ": 0.53, "effective_density_of_conduction_states_at_300_K_per_cm3": 9.7e+18, "conduction_bottom_at": "Γ", "distance_to_the_next_conduction_band_eV": 1.55, "hole_mass_mₑ": 1.7, "hole_masses_by_direction_mₑ": {"in the ab plane": "over 50", "along c": 0.57}, "hole_density_of_states_mass_mₑ": 5.1, "effective_density_of_valence_states_at_300_K_per_cm3": 2.9e+20, "valence_top_at": "Γ", "distance_to_the_next_valence_band_eV": 0.77}, "ground_state": {"method": "r²SCAN", "program": "dft", "energy_above_hull_meV_per_atom": 0, "magnetic_order": "none"}, "notes_on_the_results": {"notes": ["Holes, whose edge lies at Γ: 52 mₑ in the ab plane and 0.57 along c, with a harmonic mean of 1.67. Their density-of-states mass, with all bands and valleys, is 5.09 mₑ. At the edge's own wavevector, the next band lies 0.87 eV lower. Among the states within 0.1 eV of the edge, that vertical distance falls to about 0.77 eV."]}, "run_times": {"this_property": ["r²SCAN single point with band energies, 5 runs (24 atoms, 48 k-points): from 9 s (bands at 27 k-points) to 76 s (bands at 320 k-points) on 16 vCPUs (AMD EPYC), summing to 3.6 min.", "BoltzTraP2, band interpolation and Boltzmann transport (24 atoms, 2 bands, 373 irreducible k-points): 3 s on 4 vCPUs (AMD EPYC).", "Together these used 58 vCPU-minutes."]}}